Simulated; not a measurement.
{"formula": "Cs2Zn3Se4", "space_group": "Ibam", "property": "band gap", "method": {"name": "HSE06, without phonons or spin–orbit coupling, but for the values that name the coupling", "program": "dft", "known_error": "In our tests on 150 semiconductors to which it gave 1 to 4 eV, HSE06 missed the measured gap by 0.3 eV on average, and was up to about 1 eV too narrow in ionic ones."}, "notes": ["The change that spin–orbit coupling makes to the gap is from HSE06 made self-consistent with it.", "In our tests on 16 gaps under 4 eV, HSE06 with the coupling was 0.2 eV narrower than measured on average, and it can be 1 eV narrower in an ionic crystal."], "values": {"band_gap_eV": 3.38, "gap_type": "direct", "valence_top_at": "Γ", "conduction_bottom_at": "Γ", "least_direct_gap_eV": 3.38, "band_gap_with_spin_orbit_eV": 3.23, "least_direct_gap_with_spin_orbit_eV": 3.23}, "structure": {"cell": {"a": 6, "b": 11.759, "c": 14.313}, "sites": [["Cs", "8j", 0.2314, 0.3795, 0], ["Zn", "4a", 0, 0, 0.25], ["Zn", "8g", 0, 0.2714, 0.25], ["Se", "16k", 0.2237, 0.1318, 0.1528]], "relaxed_in": "r²SCAN+rVV10", "starting_structure": "a guess, made by putting other elements into another crystal's structure, and relaxing or resizing it with learned potentials"}, "ground_state": {"method": "r²SCAN+rVV10", "program": "dft", "energy_above_hull_meV_per_atom": 0, "band_gap_eV": 2.9, "magnetic_order": "none"}, "run_times": {"this_property": ["HSE06 single point with band energies (18 atoms, 24 k-points, bands at 4 k-points): 21 s on 32 vCPUs (Intel Xeon).", "HSE06 single point with band energies (18 atoms, 16 k-points, bands at 6 k-points): 38 s on 16 vCPUs (Intel Xeon).", "r²SCAN+SOC single point with band energies (18 atoms, 24 k-points, with a search for the band edges over many further k-points): 31 s on 16 vCPUs (Intel Xeon).", "HSE06+SOC single point (18 atoms, 16 k-points): 2.0 min on 32 vCPUs (Intel Xeon).", "r²SCAN single point, 2 runs (18 atoms): 24 s (24 k-points) and 58 s (80 k-points) on 4 vCPUs (Intel Xeon).", "r²SCAN single point with band energies (18 atoms, 24 k-points, bands at 58 k-points): 28 s on 16 vCPUs (Intel Xeon).", "r²SCAN single point with band energies (18 atoms, 24 k-points, bands at 4 k-points): 30 s on 4 vCPUs (Intel Xeon).", "Together these used 1.8 vCPU-hours."]}}